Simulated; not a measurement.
{"series": "Thermal ALD from Mo(CH2CHCH2)Cp(CO)2 and N2H4", "what_changes": "the film or its face", "about": "These values are gathered from the members' own records, and the series may have further members that aren't given here. A pair of members is compared in the methods that have both. The methods disagree on it if two put it in opposite orders, each by more than any stated margin, and it's otherwise too close to tell if one is within that margin. Signs are counted likewise. A percentage is null where the mean size is within the margin. Agreement between methods doesn't show that they're right.", "quantities": [{"quantity": "the lowest temperature at which one dose of the precursor by itself leaves a C atom a nm² in broken ligands, in K", "methods_and_checks": ["Our own mean-field simulations of thermal ALD on one face of the film, every 25 °C from 50 to 650 °C, with rate constants from plane-wave DFT: rev-vdW-DF2's structures and vibrations, and each functional's single points. Doses are 10 Pa of the precursor for 2 s and 100 Pa of each co-reactant for 10 s. optB88-vdW is close kin to rev-vdW-DF2, and RPBE has no dispersion, which can give a molecule a false barrier to landing. The model has only the film's own surface and buries free carbon only where a quantity says so, so it can miss the decomposition that ends a real window. It assumes that by-products never return, so that an uphill cycle can run, that a dose of Si or B limits itself, and that just one layer of a compound film can react in a cycle, and mixes freely. It also assumes that H and a co-reactant's own species don't crowd the precursor's, though in DFT's layers they do. Many windows rest on that, so a note gives rev-vdW-DF2's value with shared crowding where it differs. Each cycle has its own list of steps, whose choice can change a carbon-bearing precursor's growth hundreds of times, and decide whether there is any. A full layer can jam, since a step's products need their whole size in it, which can give a false lack of growth. Growth can be very sensitive to those sizes: making one residue 7% smaller cut one cycle's a hundredfold, and giving fragments that differ only in H their own sizes, in place of one, moved some onsets by over 200 K, in several functionals alike. Growth counts as the film's where it's near its composition, the precursor doesn't go on depositing with its residues, and no one foreign solid stays favoured, with over one atom a nm² of its foreign elements on the face, through all the doses (in unlimited growth, the precursor's) of the last cycle, or of most of the last ones where they swing. One usually is after some dose, so a real film may be impure. Growth doesn't count as self-limited where a longer dose of the precursor, or of a co-reactant with Al or Zn, was found to raise the deposit steeply, to several layers. All four functionals put every checked deposition from a halide, a carbonyl or RuO4 too far uphill, by about half of its enthalpy's mean size, so a lack of growth, or etching, may be false even where they agree. This model missed our pass mark against published processes (70% of each outcome right, and temperatures within 50 K, better than guessing their median and 75% in order). So did an earlier version, whose cases guided its changes. It ran at its own doses, on flat faces, and is fitted to no case, but wasn't built blind to any. Growth counted, self-limited or not, at any temperature that the paper tried, unless one foreign solid stayed favoured. The figures are rev-vdW-DF2's. Its new cases are too few for a pass. Of 6 processes that grew the metal, it grew it in 3, but all of those are just old cases with one more dose. In 6 that grew an oxide or a nitride, it grew no metal, but nothing else either. For 7 precursors, its temperatures of decomposition were a mean 219 K from the published ones (42% of the absolute temperature; +162 K with its sign), or 120 K (23%; +40 K) if their carbon can become graphite, against 85 K for guessing their median. Many of the published ones are only upper bounds, and one is disputed. On the old cases, which are no test of the changes, it grew the metal in 19 of the 24 that did (RPBE in 4, and rev-vdW-DF2 in 2 if every adsorbate crowds every other), and wrongly in 3 of the 11 that didn't. It was off by 78 K (16%; +58 K) in 18 lowest reported temperatures of growth, against 47 K for guessing, and by 267 K (50%; +255 K) in 8 of decomposition, or 126 K (24%; +37 K) with graphite, against 86 K. Temperatures outside 50 to 650 °C count as those ends, and without graphite 9 of the 15 precursors didn't decompose below 650 °C. Most of the processes that grew the metal burn the ligands of Ru, Rh or Ir, and none confirms the model's growth from a chloride, or of a silicide or an aluminide. The model also missed our pass mark on published processes for Co, Cu, Ni, Pt, W and four nitrides, with no silicide or aluminide among them. They were listed beforehand, but the model was then changed after runs on closely related cycles, and a few weren't calculated. In rev-vdW-DF2 it grew the metal in 13 of 15 that did (7 if every adsorbate crowds every other, and 4 in RPBE), though two of those were only a Cu precursor's own decomposition. The count stayed at 13 until more of nitrogen's steps were added, which made it 14, but that came after these results had been seen, so the gain is no test. It grew the metal in just 2 of 12 more that had been set aside as poorer tests. It grew a conducting nitride in 2 of 10 that did, and only from 450 °C. Of 28 that gave an oxide, another nitride or nothing, it wrongly grew the conductor in 11 (4 with that crowding), and nothing in 14. With O₂ or O₃ as the only co-reactant, all 12 processes of Co, Cu, Ni and W really gave oxides, but it gave the metal in 7. It was off by a mean 122 K (23% of the absolute temperature; +89 K with its sign) in 11 lowest reported temperatures of growth, most of all on the nitrides, against 79 K for guessing their median. In 11 temperatures of decomposition, many only bounds and none on Cu or Ni, it was off by 264 K (51%; +264 K), or 135 K (26%; +84 K) with graphite, against 66 K. Those figures count as 650 °C the 2 that didn't grow below that, and the 7 that didn't decompose (1 with graphite)."], "members": [{"member": "Mo(110)", "note": "Perhaps lower in rev-vdW-DF2, r²SCAN+rVV10, optB88-vdW and RPBE. As the precursor lands, a ligand already lets go of much of its hold on the metal, so its binding includes that, and its first barriers aren't those of the whole molecule. Whether a search finds such a form is partly chance, and can make similar precursors' binding differ by over 2 eV. The precursor's carbon has no sink in the model's main runs, so any that stays shuts the face, and limits the growth by assumption. A lack of deposition by the precursor alone, or a window's upper end, is therefore no sign that it's stable. In the other limit, if its carbon can also become graphite with no barrier, which may be too easy, the precursor alone first goes on depositing at 525 °C in rev-vdW-DF2. Only bare C atoms and chains become graphite, so any other fragments can jam the face, and delay that by over 100 K."}, {"member": "Mo(111)", "note": "Perhaps lower in rev-vdW-DF2, r²SCAN+rVV10, optB88-vdW and RPBE. As the precursor lands, a ligand already lets go of much of its hold on the metal, so its binding includes that, and its first barriers aren't those of the whole molecule. Whether a search finds such a form is partly chance, and can make similar precursors' binding differ by over 2 eV. The precursor's carbon has no sink in the model's main runs, so any that stays shuts the face, and limits the growth by assumption. A lack of deposition by the precursor alone, or a window's upper end, is therefore no sign that it's stable. In the other limit, if its carbon can also become graphite with no barrier, which may be too easy, the precursor alone first goes on depositing at 150 °C in rev-vdW-DF2. Only bare C atoms and chains become graphite, so any other fragments can jam the face, and delay that by over 100 K."}, {"member": "Mo(321)", "note": "Perhaps lower in rev-vdW-DF2, r²SCAN+rVV10, optB88-vdW and RPBE. In the model all sites are alike, and each fragment and top has the best place that was found, so on this face every site can act as the step's edge, and the terraces have no paths of their own. As the precursor lands, a ligand already lets go of much of its hold on the metal, so its binding includes that, and its first barriers aren't those of the whole molecule. Whether a search finds such a form is partly chance, and can make similar precursors' binding differ by over 2 eV. The precursor's carbon has no sink in the model's main runs, so any that stays shuts the face, and limits the growth by assumption. A lack of deposition by the precursor alone, or a window's upper end, is therefore no sign that it's stable. In the other limit, if its carbon can also become graphite with no barrier, which may be too easy, the precursor alone first goes on depositing at 150 °C in rev-vdW-DF2. Only bare C atoms and chains become graphite, so any other fragments can jam the face, and delay that by over 100 K. Near or below the simulated amounts of C*, DFT's layers rebuild the face or react, so their saturation is unsure, and a real face may go on reacting."}]}, {"quantity": "the lowest temperature at which the precursor by itself goes on depositing if its carbon can also become graphite with no barrier, in K", "methods_and_checks": ["Our own mean-field simulations of thermal ALD on one face of the film, every 25 °C from 50 to 650 °C, with rate constants from plane-wave DFT: rev-vdW-DF2's structures and vibrations, and each functional's single points. Doses are 10 Pa of the precursor for 2 s and 100 Pa of each co-reactant for 10 s. optB88-vdW is close kin to rev-vdW-DF2, and RPBE has no dispersion, which can give a molecule a false barrier to landing. The model has only the film's own surface and buries free carbon only where a quantity says so, so it can miss the decomposition that ends a real window. It assumes that by-products never return, so that an uphill cycle can run, that a dose of Si or B limits itself, and that just one layer of a compound film can react in a cycle, and mixes freely. It also assumes that H and a co-reactant's own species don't crowd the precursor's, though in DFT's layers they do. Many windows rest on that, so a note gives rev-vdW-DF2's value with shared crowding where it differs. Each cycle has its own list of steps, whose choice can change a carbon-bearing precursor's growth hundreds of times, and decide whether there is any. A full layer can jam, since a step's products need their whole size in it, which can give a false lack of growth. Growth can be very sensitive to those sizes: making one residue 7% smaller cut one cycle's a hundredfold, and giving fragments that differ only in H their own sizes, in place of one, moved some onsets by over 200 K, in several functionals alike. Growth counts as the film's where it's near its composition, the precursor doesn't go on depositing with its residues, and no one foreign solid stays favoured, with over one atom a nm² of its foreign elements on the face, through all the doses (in unlimited growth, the precursor's) of the last cycle, or of most of the last ones where they swing. One usually is after some dose, so a real film may be impure. Growth doesn't count as self-limited where a longer dose of the precursor, or of a co-reactant with Al or Zn, was found to raise the deposit steeply, to several layers. All four functionals put every checked deposition from a halide, a carbonyl or RuO4 too far uphill, by about half of its enthalpy's mean size, so a lack of growth, or etching, may be false even where they agree. This model missed our pass mark against published processes (70% of each outcome right, and temperatures within 50 K, better than guessing their median and 75% in order). So did an earlier version, whose cases guided its changes. It ran at its own doses, on flat faces, and is fitted to no case, but wasn't built blind to any. Growth counted, self-limited or not, at any temperature that the paper tried, unless one foreign solid stayed favoured. The figures are rev-vdW-DF2's. Its new cases are too few for a pass. Of 6 processes that grew the metal, it grew it in 3, but all of those are just old cases with one more dose. In 6 that grew an oxide or a nitride, it grew no metal, but nothing else either. For 7 precursors, its temperatures of decomposition were a mean 219 K from the published ones (42% of the absolute temperature; +162 K with its sign), or 120 K (23%; +40 K) if their carbon can become graphite, against 85 K for guessing their median. Many of the published ones are only upper bounds, and one is disputed. On the old cases, which are no test of the changes, it grew the metal in 19 of the 24 that did (RPBE in 4, and rev-vdW-DF2 in 2 if every adsorbate crowds every other), and wrongly in 3 of the 11 that didn't. It was off by 78 K (16%; +58 K) in 18 lowest reported temperatures of growth, against 47 K for guessing, and by 267 K (50%; +255 K) in 8 of decomposition, or 126 K (24%; +37 K) with graphite, against 86 K. Temperatures outside 50 to 650 °C count as those ends, and without graphite 9 of the 15 precursors didn't decompose below 650 °C. Most of the processes that grew the metal burn the ligands of Ru, Rh or Ir, and none confirms the model's growth from a chloride, or of a silicide or an aluminide. The model also missed our pass mark on published processes for Co, Cu, Ni, Pt, W and four nitrides, with no silicide or aluminide among them. They were listed beforehand, but the model was then changed after runs on closely related cycles, and a few weren't calculated. In rev-vdW-DF2 it grew the metal in 13 of 15 that did (7 if every adsorbate crowds every other, and 4 in RPBE), though two of those were only a Cu precursor's own decomposition. The count stayed at 13 until more of nitrogen's steps were added, which made it 14, but that came after these results had been seen, so the gain is no test. It grew the metal in just 2 of 12 more that had been set aside as poorer tests. It grew a conducting nitride in 2 of 10 that did, and only from 450 °C. Of 28 that gave an oxide, another nitride or nothing, it wrongly grew the conductor in 11 (4 with that crowding), and nothing in 14. With O₂ or O₃ as the only co-reactant, all 12 processes of Co, Cu, Ni and W really gave oxides, but it gave the metal in 7. It was off by a mean 122 K (23% of the absolute temperature; +89 K with its sign) in 11 lowest reported temperatures of growth, most of all on the nitrides, against 79 K for guessing their median. In 11 temperatures of decomposition, many only bounds and none on Cu or Ni, it was off by 264 K (51%; +264 K), or 135 K (26%; +84 K) with graphite, against 66 K. Those figures count as 650 °C the 2 that didn't grow below that, and the 7 that didn't decompose (1 with graphite)."], "members": [{"member": "Mo(110)", "note": "With shared crowding, 748 K. As the precursor lands, a ligand already lets go of much of its hold on the metal, so its binding includes that, and its first barriers aren't those of the whole molecule. Whether a search finds such a form is partly chance, and can make similar precursors' binding differ by over 2 eV. The precursor's carbon has no sink in the model's main runs, so any that stays shuts the face, and limits the growth by assumption. A lack of deposition by the precursor alone, or a window's upper end, is therefore no sign that it's stable. In the other limit, if its carbon can also become graphite with no barrier, which may be too easy, the precursor alone first goes on depositing at 525 °C in rev-vdW-DF2. Only bare C atoms and chains become graphite, so any other fragments can jam the face, and delay that by over 100 K.", "rev-vdW-DF2": 798.0, "r²SCAN+rVV10": 873.0, "optB88-vdW": 823.0, "RPBE": 598.0}, {"member": "Mo(111)", "note": "No temperature can be given in RPBE. With shared crowding, 448 K. As the precursor lands, a ligand already lets go of much of its hold on the metal, so its binding includes that, and its first barriers aren't those of the whole molecule. Whether a search finds such a form is partly chance, and can make similar precursors' binding differ by over 2 eV. The precursor's carbon has no sink in the model's main runs, so any that stays shuts the face, and limits the growth by assumption. A lack of deposition by the precursor alone, or a window's upper end, is therefore no sign that it's stable. In the other limit, if its carbon can also become graphite with no barrier, which may be too easy, the precursor alone first goes on depositing at 150 °C in rev-vdW-DF2. Only bare C atoms and chains become graphite, so any other fragments can jam the face, and delay that by over 100 K.", "rev-vdW-DF2": 423.0, "r²SCAN+rVV10": 423.0, "optB88-vdW": 423.0}, {"member": "Mo(321)", "note": "In the model all sites are alike, and each fragment and top has the best place that was found, so on this face every site can act as the step's edge, and the terraces have no paths of their own. As the precursor lands, a ligand already lets go of much of its hold on the metal, so its binding includes that, and its first barriers aren't those of the whole molecule. Whether a search finds such a form is partly chance, and can make similar precursors' binding differ by over 2 eV. The precursor's carbon has no sink in the model's main runs, so any that stays shuts the face, and limits the growth by assumption. A lack of deposition by the precursor alone, or a window's upper end, is therefore no sign that it's stable. In the other limit, if its carbon can also become graphite with no barrier, which may be too easy, the precursor alone first goes on depositing at 150 °C in rev-vdW-DF2. Only bare C atoms and chains become graphite, so any other fragments can jam the face, and delay that by over 100 K. Near or below the simulated amounts of C*, DFT's layers rebuild the face or react, so their saturation is unsure, and a real face may go on reacting.", "rev-vdW-DF2": 423.0, "r²SCAN+rVV10": 448.0, "optB88-vdW": 423.0, "RPBE": 523.0}], "agreement": {"margin": 25.0, "all methods but RPBE": {"on_each_member's_sign": {"agree": 3, "disagree": 0}, "on_each_pair's_order": {"agree": 2, "disagree": 0, "too_close_to_tell": 1}}, "all methods": {"on_each_member's_sign": {"agree": 3, "disagree": 0}, "on_each_pair's_order": {"agree": 2, "disagree": 0, "too_close_to_tell": 1}}, "r²SCAN+rVV10 against rev-vdW-DF2": {"on_each_member's_sign": {"agree": 3, "disagree": 0}, "on_each_pair's_order": {"agree": 2, "disagree": 0, "too_close_to_tell": 1}, "mean_difference": 33.3, "mean_absolute_difference_as_percent_of_the_mean_size": 6.1, "mean_absolute_difference_in_changes_between_members_as_percent_of_their_mean_size": 20.0}, "optB88-vdW against rev-vdW-DF2": {"on_each_member's_sign": {"agree": 3, "disagree": 0}, "on_each_pair's_order": {"agree": 2, "disagree": 0, "too_close_to_tell": 1}, "mean_difference": 8.33, "mean_absolute_difference_as_percent_of_the_mean_size": 1.5, "mean_absolute_difference_in_changes_between_members_as_percent_of_their_mean_size": 6.7}, "RPBE against rev-vdW-DF2": {"on_each_member's_sign": {"agree": 2, "disagree": 0}, "on_each_pair's_order": {"agree": 1, "disagree": 0}, "mean_difference": -50.0, "mean_absolute_difference_as_percent_of_the_mean_size": 24.6, "mean_absolute_difference_in_changes_between_members_as_percent_of_their_mean_size": 80.0}}}, {"quantity": "the width of the film's window of self-limited growth up to 400 °C, in K (25 for each temperature in it)", "methods_and_checks": ["Our own mean-field simulations of thermal ALD on one face of the film, every 25 °C from 50 to 650 °C, with rate constants from plane-wave DFT: rev-vdW-DF2's structures and vibrations, and each functional's single points. Doses are 10 Pa of the precursor for 2 s and 100 Pa of each co-reactant for 10 s. optB88-vdW is close kin to rev-vdW-DF2, and RPBE has no dispersion, which can give a molecule a false barrier to landing. The model has only the film's own surface and buries free carbon only where a quantity says so, so it can miss the decomposition that ends a real window. It assumes that by-products never return, so that an uphill cycle can run, that a dose of Si or B limits itself, and that just one layer of a compound film can react in a cycle, and mixes freely. It also assumes that H and a co-reactant's own species don't crowd the precursor's, though in DFT's layers they do. Many windows rest on that, so a note gives rev-vdW-DF2's value with shared crowding where it differs. Each cycle has its own list of steps, whose choice can change a carbon-bearing precursor's growth hundreds of times, and decide whether there is any. A full layer can jam, since a step's products need their whole size in it, which can give a false lack of growth. Growth can be very sensitive to those sizes: making one residue 7% smaller cut one cycle's a hundredfold, and giving fragments that differ only in H their own sizes, in place of one, moved some onsets by over 200 K, in several functionals alike. Growth counts as the film's where it's near its composition, the precursor doesn't go on depositing with its residues, and no one foreign solid stays favoured, with over one atom a nm² of its foreign elements on the face, through all the doses (in unlimited growth, the precursor's) of the last cycle, or of most of the last ones where they swing. One usually is after some dose, so a real film may be impure. Growth doesn't count as self-limited where a longer dose of the precursor, or of a co-reactant with Al or Zn, was found to raise the deposit steeply, to several layers. All four functionals put every checked deposition from a halide, a carbonyl or RuO4 too far uphill, by about half of its enthalpy's mean size, so a lack of growth, or etching, may be false even where they agree. This model missed our pass mark against published processes (70% of each outcome right, and temperatures within 50 K, better than guessing their median and 75% in order). So did an earlier version, whose cases guided its changes. It ran at its own doses, on flat faces, and is fitted to no case, but wasn't built blind to any. Growth counted, self-limited or not, at any temperature that the paper tried, unless one foreign solid stayed favoured. The figures are rev-vdW-DF2's. Its new cases are too few for a pass. Of 6 processes that grew the metal, it grew it in 3, but all of those are just old cases with one more dose. In 6 that grew an oxide or a nitride, it grew no metal, but nothing else either. For 7 precursors, its temperatures of decomposition were a mean 219 K from the published ones (42% of the absolute temperature; +162 K with its sign), or 120 K (23%; +40 K) if their carbon can become graphite, against 85 K for guessing their median. Many of the published ones are only upper bounds, and one is disputed. On the old cases, which are no test of the changes, it grew the metal in 19 of the 24 that did (RPBE in 4, and rev-vdW-DF2 in 2 if every adsorbate crowds every other), and wrongly in 3 of the 11 that didn't. It was off by 78 K (16%; +58 K) in 18 lowest reported temperatures of growth, against 47 K for guessing, and by 267 K (50%; +255 K) in 8 of decomposition, or 126 K (24%; +37 K) with graphite, against 86 K. Temperatures outside 50 to 650 °C count as those ends, and without graphite 9 of the 15 precursors didn't decompose below 650 °C. Most of the processes that grew the metal burn the ligands of Ru, Rh or Ir, and none confirms the model's growth from a chloride, or of a silicide or an aluminide. The model also missed our pass mark on published processes for Co, Cu, Ni, Pt, W and four nitrides, with no silicide or aluminide among them. They were listed beforehand, but the model was then changed after runs on closely related cycles, and a few weren't calculated. In rev-vdW-DF2 it grew the metal in 13 of 15 that did (7 if every adsorbate crowds every other, and 4 in RPBE), though two of those were only a Cu precursor's own decomposition. The count stayed at 13 until more of nitrogen's steps were added, which made it 14, but that came after these results had been seen, so the gain is no test. It grew the metal in just 2 of 12 more that had been set aside as poorer tests. It grew a conducting nitride in 2 of 10 that did, and only from 450 °C. Of 28 that gave an oxide, another nitride or nothing, it wrongly grew the conductor in 11 (4 with that crowding), and nothing in 14. With O₂ or O₃ as the only co-reactant, all 12 processes of Co, Cu, Ni and W really gave oxides, but it gave the metal in 7. It was off by a mean 122 K (23% of the absolute temperature; +89 K with its sign) in 11 lowest reported temperatures of growth, most of all on the nitrides, against 79 K for guessing their median. In 11 temperatures of decomposition, many only bounds and none on Cu or Ni, it was off by 264 K (51%; +264 K), or 135 K (26%; +84 K) with graphite, against 66 K. Those figures count as 650 °C the 2 that didn't grow below that, and the 7 that didn't decompose (1 with graphite)."], "members": [{"member": "Mo(110)", "note": "As the precursor lands, a ligand already lets go of much of its hold on the metal, so its binding includes that, and its first barriers aren't those of the whole molecule. Whether a search finds such a form is partly chance, and can make similar precursors' binding differ by over 2 eV. The precursor's carbon has no sink in the model's main runs, so any that stays shuts the face, and limits the growth by assumption. A lack of deposition by the precursor alone, or a window's upper end, is therefore no sign that it's stable. In the other limit, if its carbon can also become graphite with no barrier, which may be too easy, the precursor alone first goes on depositing at 525 °C in rev-vdW-DF2. Only bare C atoms and chains become graphite, so any other fragments can jam the face, and delay that by over 100 K. At 400 °C in rev-vdW-DF2 the cycles don't settle, but swing, and their mean is given. Such swings need the model's uniform layer, and may not be real. Near or below the simulated amounts of NH* and N*, DFT's layers rebuild the face or react, so their saturation is unsure, and a real face may go on reacting.", "rev-vdW-DF2": 0.0, "r²SCAN+rVV10": 0.0, "optB88-vdW": 0.0, "RPBE": 0.0}, {"member": "Mo(111)", "note": "As the precursor lands, a ligand already lets go of much of its hold on the metal, so its binding includes that, and its first barriers aren't those of the whole molecule. Whether a search finds such a form is partly chance, and can make similar precursors' binding differ by over 2 eV. The precursor's carbon has no sink in the model's main runs, so any that stays shuts the face, and limits the growth by assumption. A lack of deposition by the precursor alone, or a window's upper end, is therefore no sign that it's stable. In the other limit, if its carbon can also become graphite with no barrier, which may be too easy, the precursor alone first goes on depositing at 150 °C in rev-vdW-DF2. Only bare C atoms and chains become graphite, so any other fragments can jam the face, and delay that by over 100 K. Near or below the simulated amounts of N*, DFT's layers rebuild the face or react, so their saturation is unsure, and a real face may go on reacting.", "rev-vdW-DF2": 0.0, "r²SCAN+rVV10": 0.0, "optB88-vdW": 0.0, "RPBE": 0.0}, {"member": "Mo(321)", "note": "In the model all sites are alike, and each fragment and top has the best place that was found, so on this face every site can act as the step's edge, and the terraces have no paths of their own. As the precursor lands, a ligand already lets go of much of its hold on the metal, so its binding includes that, and its first barriers aren't those of the whole molecule. Whether a search finds such a form is partly chance, and can make similar precursors' binding differ by over 2 eV. The precursor's carbon has no sink in the model's main runs, so any that stays shuts the face, and limits the growth by assumption. A lack of deposition by the precursor alone, or a window's upper end, is therefore no sign that it's stable. In the other limit, if its carbon can also become graphite with no barrier, which may be too easy, the precursor alone first goes on depositing at 150 °C in rev-vdW-DF2. Only bare C atoms and chains become graphite, so any other fragments can jam the face, and delay that by over 100 K. Near or below the simulated amounts of C* and N*, DFT's layers rebuild the face or react, so their saturation is unsure, and a real face may go on reacting.", "rev-vdW-DF2": 0.0, "r²SCAN+rVV10": 0.0, "optB88-vdW": 0.0, "RPBE": 0.0}], "agreement": {"margin": 25.0, "all methods but RPBE": {"on_each_member's_sign": {"agree": 0, "disagree": 0, "too_close_to_tell": 3}, "on_each_pair's_order": {"agree": 0, "disagree": 0, "too_close_to_tell": 3}}, "all methods": {"on_each_member's_sign": {"agree": 0, "disagree": 0, "too_close_to_tell": 3}, "on_each_pair's_order": {"agree": 0, "disagree": 0, "too_close_to_tell": 3}}, "r²SCAN+rVV10 against rev-vdW-DF2": {"on_each_member's_sign": {"agree": 0, "disagree": 0, "too_close_to_tell": 3}, "on_each_pair's_order": {"agree": 0, "disagree": 0, "too_close_to_tell": 3}, "mean_difference": 0.0, "mean_absolute_difference_as_percent_of_the_mean_size": null, "mean_absolute_difference_in_changes_between_members_as_percent_of_their_mean_size": null}, "optB88-vdW against rev-vdW-DF2": {"on_each_member's_sign": {"agree": 0, "disagree": 0, "too_close_to_tell": 3}, "on_each_pair's_order": {"agree": 0, "disagree": 0, "too_close_to_tell": 3}, "mean_difference": 0.0, "mean_absolute_difference_as_percent_of_the_mean_size": null, "mean_absolute_difference_in_changes_between_members_as_percent_of_their_mean_size": null}, "RPBE against rev-vdW-DF2": {"on_each_member's_sign": {"agree": 0, "disagree": 0, "too_close_to_tell": 3}, "on_each_pair's_order": {"agree": 0, "disagree": 0, "too_close_to_tell": 3}, "mean_difference": 0.0, "mean_absolute_difference_as_percent_of_the_mean_size": null, "mean_absolute_difference_in_changes_between_members_as_percent_of_their_mean_size": null}}}]}